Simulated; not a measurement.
{"material": "R-3m GeSb₂Te₄(0001) on P4₂/nmc HfO₂(101)", "family": "junctions of semiconductors and insulators", "design": {"substrate": "HfO2 P4_2/nmc", "film": "GeSb2Te4", "fit": 1}, "method": "One abrupt interface between two stoichiometric slabs in vacuum, at 0 K, with the film strained to the substrate. Indices are on the axes of each space group's standard setting. Each crystal was relaxed beforehand in r²SCAN+rVV10 in VASP. The learned potential PET-MAD ranked its faces and endings, and with D3 chose the arrangement, and but for magnetic metals and some other magnets set the film's thinning and inner displacements and each slab's far face, which DFT holds as they are. r²SCAN+rVV10 in our DFT code (PAW, 480 eV, dipole correction) relaxed up to 6 Å on each side of the interface, and the same atoms of each slab alone, for up to three pairs of endings. The values are those of the pair with the highest work of separation less the cost of its two cuts, which is the potential's less what the bare slabs gain in DFT. Band edges are those of the unstrained bulk crystals in HSE06, plus any spin–orbit shift, lined up by the atoms' potentials in each slab's middle, and followed to the interface along any field there. The spin–orbit shifts of GeSb₂Te₄ are HSE06's own, on that build. They're how far the whole zone's edges move, against the mean potential, when the coupling is turned on. The spin–orbit shifts of HfO₂ are from r²SCAN in VASP.", "check_against_measurements": {"summary": "The valence offsets were compared with published measurements on 103 pairs, whatever face was measured, and the conduction offsets on 40, many of them derived from measured gaps. They were 0.91 and 0.93 eV off (root mean square). Half of the valence offsets were within 0.38 eV, but 19 missed by over 1 eV, and the worst by 3.9 eV. Sorted afterwards, those with a face that is said to be made neutral by a partly filled plane, or with a warning of a field, did no better than predicting no change, and those with a gap of over 6 eV were about 1.2 eV off. The work and the dipole are unchecked. About a fifth of the library was added after this comparison: most of its magnets, ordered alloys and semimetals, every crystal of over 24 atoms, and those with Pr, Nd or a noble gas.", "properties": {"valence offset": {"bar": "missed, with a mean error in a change of 0.92 eV, against a bar of 0.35 and 1.76 for predicting no change", "least_change_taken_as_resolved": "0.95 eV"}, "conduction offset": {"bar": "missed, with a mean error in a change of 0.70 eV, against a bar of 0.35 and 1.42 for predicting no change", "least_change_taken_as_resolved": "0.95 eV"}}}, "known_limit": "Our DFT code often warns that a k-mesh, which is shifted off Γ, lacks the crystal's symmetry. For 107 bulk crystals with that warning, the HSE06 gaps were within 0.1 eV of VASP's. Its effect on the slabs is untested.", "warnings": ["GeSb₂Te₄ is a small ordered cell, which stands for a crystal whose mixed atoms are usually disordered. Its gap and band edges may differ from a random one's by a few tenths of an eV.", "Nothing tests how far the two crystals would react in time, or whether this interface could be grown. Other faces, endings or oxygen contents can give very different values."], "caution": "Some of these results are doubtful; see the notes after them.", "substrate": {"formula": "HfO2", "space_group": "P4_2/nmc", "lattice_lengths_A": [3.564, 3.564, 5.152], "face": "(101)", "cells_in_the_ending": 1, "outer_planes_before_relaxing": "O₂, Hf₂ at 0.9 Å, O₂ at 1.6 Å, O₂ at 3.1 Å", "on_the_relaxed_bare_face": "each element's outermost atom lies at a depth of 0.0 Å for O and 0.8 Å for Hf", "hse06_gap_eV": 6.3, "r2scan_rvv10_gap_without_spin_orbit_coupling_eV": 5.16, "spin_orbit_coupling_included": true, "bare_ionisation_energy_eV": 8.32, "bare_electron_affinity_eV": 2.02}, "film": {"formula": "GeSb2Te4", "space_group": "R-3m", "lattice_lengths_A": [4.26, 4.26, 41.25], "face": "(0001)", "cells_in_the_ending": 1, "outer_planes_before_relaxing": "Te, Sb at 1.7 Å", "on_the_relaxed_bare_face": "each element's outermost atom lies at a depth of 0.0 Å for Te, 1.7 Å for Sb and 5.5 Å for Ge", "note": "The lattice lengths are the unstrained crystal's, and the bare levels the strained film's.", "hse06_gap_eV": 0.12, "r2scan_rvv10_gap_without_spin_orbit_coupling_eV": 0.31, "spin_orbit_coupling_included": true, "bare_ionisation_energy_eV": 4.45, "bare_electron_affinity_eV": 4.32}, "fit": "3 cells of GeSb₂Te₄(0001) on 2 of HfO₂(101), with [1-100] along [010], in 44.7 Å² and 126 atoms; the film is strained by −1.9% and −3.4% in the plane and +2.9% along its normal", "values": {"valence_offset_eV": 3.72, "conduction_offset_eV": -2.46, "work_of_separation_J_per_m2": 0.33, "shortest_distance_across_A": 3.23, "interface_dipole_eV": -0.16, "alignment": "straddling (type I), with the lower conduction edge in GeSb₂Te₄ and the higher valence edge in GeSb₂Te₄"}, "standard_errors": {}, "definitions": {"valence_offset_eV": "The film's valence edge less the substrate's.", "conduction_offset_eV": "The film's conduction edge less the substrate's.", "work_of_separation_J_per_m2": "The energy to part the interface into two relaxed slabs, with the film still strained.", "shortest_distance_across_A": "The shortest distance between an atom of the substrate and one of the film.", "interface_dipole_eV": "How far joining raises the film's levels against the substrate's, from where a common vacuum level puts them."}, "search": ["the learned potential PET-MAD, with D3's dispersion, relaxed 32 placings, and has a work of separation of 0.33 J/m² for this one", "HfO₂ ends, before relaxing and in one cell of its face, in O₂, Hf₂ at 0.9 Å, O₂ at 1.6 Å, O₂ at 3.1 Å", "GeSb₂Te₄ ends, before relaxing and in one cell of its face, in Te, Sb at 1.7 Å"], "other_endings": [], "bonding": "shortest distance across 3.23 Å (Te–O, the film's atom first); contacts within 1.17 times their covalent radii and 0.7 Å of both atoms' shortest: none", "structure": {"cell_A": [[-7.128, 0.0, 0.0], [-3.564, -6.265, 0.0], [0.0, 0.0, 60.48]], "symbols": "O O Hf Hf O O O O Hf Hf O O O O Hf Hf O O O O Hf Hf O O O O Hf Hf O O O O Hf Hf O O O O Hf Hf O O O O Hf Hf O O O O Hf Hf O O O O Hf Hf O O O O Hf Hf O O O O Hf Hf O O O O Hf Hf O O O O Hf Hf O O Te Sb Te Ge Te Sb Te Te Sb Te Ge Te Sb Te Te Sb Te Ge Te Sb Te Te Sb Te Ge Te Sb Te Te Sb Te Ge Te Sb Te Te Sb Te Ge Te Sb Te", "substrate_atoms": 84, "positions_from_the_learned_potential_A": [[-5.36, -0.58, 6.58], [-7.13, -4.03, 6.79], [-7.12, -1.74, 7.51], [-5.35, -4.96, 7.42], [-5.34, -2.62, 8.1], [-7.13, -6.15, 8.34], [-5.35, -4.76, 9.49], [-7.13, -2.0, 9.75], [-7.13, -5.99, 10.39], [-5.35, -2.88, 10.34], [-5.35, -0.59, 10.97], [-7.13, -4.12, 11.24], [-5.35, -2.7, 12.43], [-7.13, -6.24, 12.71], [-7.13, -3.96, 13.3], [-5.35, -0.83, 13.3], [-5.35, -4.82, 13.89], [-7.13, -2.1, 14.18], [-5.35, -0.67, 15.36], [-7.13, -4.22, 15.64], [-7.13, -1.94, 16.23], [-5.35, -5.07, 16.23], [-5.35, -2.79, 16.83], [-7.13, -0.07, 17.11], [-5.35, -4.91, 18.29], [-7.13, -2.19, 18.58], [-7.13, -6.17, 19.17], [-5.35, -3.04, 19.17], [-5.35, -0.76, 19.76], [-7.13, -4.31, 20.04], [-5.34, -2.91, 21.23], [-7.1, -0.11, 21.52], [-7.06, -4.13, 22.1], [-5.34, -1.04, 22.11], [-5.33, -5.04, 22.72], [-7.13, -2.25, 22.93], [-5.52, -0.78, 24.16], [-7.02, -4.29, 24.43], [-7.11, -2.05, 25.02], [-5.29, -5.42, 25.0], [-5.33, -2.83, 25.79], [-0.35, -0.32, 26.04], [-1.8, -0.58, 6.58], [-3.56, -4.03, 6.79], [-3.55, -1.74, 7.51], [-8.92, -4.96, 7.42], [-1.78, -2.62, 8.1], [-3.57, -6.15, 8.34], [-8.91, -4.76, 9.49], [-3.56, -2.0, 9.75], [-3.56, -5.99, 10.39], [-1.78, -2.88, 10.34], [-1.78, -0.59, 10.97], [-3.56, -4.12, 11.24], [-1.78, -2.7, 12.43], [-3.56, -6.24, 12.71], [-3.56, -3.96, 13.3], [-1.78, -0.83, 13.3], [-8.91, -4.82, 13.89], [-3.56, -2.1, 14.18], [-1.78, -0.67, 15.36], [-3.56, -4.22, 15.64], [-3.56, -1.94, 16.23], [-8.91, -5.07, 16.23], [-1.78, -2.79, 16.83], [-3.56, -0.07, 17.11], [-8.91, -4.91, 18.29], [-3.56, -2.19, 18.58], [-3.56, -6.17, 19.17], [-1.78, -3.04, 19.17], [-1.78, -0.76, 19.76], [-3.56, -4.31, 20.04], [-1.85, -2.88, 21.24], [-3.57, -0.17, 21.53], [-3.55, -4.14, 22.12], [-1.74, -1.0, 22.04], [-8.85, -4.93, 22.78], [-3.71, -2.29, 23.05], [-1.82, -0.93, 24.08], [-3.57, -4.45, 24.46], [-3.58, -2.1, 25.07], [-8.76, -5.14, 24.93], [-1.79, -3.05, 25.66], [-3.6, -0.15, 25.82], [-6.73, -2.13, 53.9], [-5.56, -4.22, 52.15], [-7.95, -4.22, 50.09], [-6.78, -2.13, 48.39], [-5.59, -4.22, 46.65], [-4.4, -2.13, 44.59], [-6.79, -2.13, 42.84], [-5.57, -4.22, 39.79], [-7.96, -4.22, 38.04], [-6.77, -2.13, 35.98], [-5.59, -4.22, 34.25], [-4.43, -2.14, 32.57], [-6.8, -2.12, 30.49], [-5.63, -4.26, 28.72], [-3.17, -0.04, 53.9], [-1.99, -2.13, 52.15], [-4.38, -2.13, 50.09], [-3.21, -0.05, 48.39], [-2.03, -2.13, 46.65], [-0.84, -0.04, 44.59], [-3.23, -0.04, 42.84], [-2.01, -2.13, 39.79], [-4.39, -2.13, 38.04], [-3.21, -0.04, 35.98], [-2.02, -2.13, 34.25], [-0.84, -0.06, 32.56], [-3.25, -0.03, 30.46], [-2.09, -2.11, 28.77], [-3.17, -4.22, 53.9], [-5.56, -0.05, 52.15], [-0.82, -0.04, 50.09], [-3.21, -4.22, 48.39], [-5.59, -0.04, 46.65], [-7.97, -4.22, 44.59], [-3.23, -4.22, 42.84], [-5.57, -0.04, 39.79], [-0.83, -0.05, 38.04], [-3.21, -4.22, 35.98], [-5.59, -0.05, 34.25], [-7.98, -4.2, 32.55], [-3.23, -4.22, 30.46], [-5.6, -0.01, 28.71]], "relaxed_positions_A": [[-5.36, -0.58, 6.58], [-7.13, -4.03, 6.79], [-7.12, -1.74, 7.51], [-5.35, -4.96, 7.42], [-5.34, -2.62, 8.1], [-7.13, -6.15, 8.34], [-5.35, -4.76, 9.49], [-7.13, -2.0, 9.75], [-7.13, -5.99, 10.39], [-5.35, -2.88, 10.34], [-5.35, -0.59, 10.97], [-7.13, -4.12, 11.24], [-5.35, -2.7, 12.43], [-7.13, -6.24, 12.71], [-7.13, -3.96, 13.3], [-5.35, -0.83, 13.3], [-5.35, -4.82, 13.89], [-7.13, -2.1, 14.18], [-5.35, -0.67, 15.36], [-7.13, -4.22, 15.64], [-7.13, -1.94, 16.23], [-5.35, -5.07, 16.23], [-5.35, -2.79, 16.83], [-7.13, -0.07, 17.11], [-5.35, -4.91, 18.29], [-7.13, -2.19, 18.58], [-7.13, -6.17, 19.17], [-5.35, -3.04, 19.17], [-5.35, -0.76, 19.76], [-7.13, -4.31, 20.04], [-5.35, -2.89, 21.23], [-7.1, -0.13, 21.51], [-7.07, -4.12, 22.11], [-5.34, -1.03, 22.11], [-5.32, -5.04, 22.67], [-7.14, -2.25, 22.95], [-5.47, -0.81, 24.17], [-7.03, -4.33, 24.38], [-7.11, -2.06, 25.03], [-5.28, -5.38, 25.04], [-5.32, -2.92, 25.71], [-0.29, -0.3, 26.01], [-1.8, -0.58, 6.58], [-3.56, -4.03, 6.79], [-3.55, -1.74, 7.51], [-8.92, -4.96, 7.42], [-1.78, -2.62, 8.1], [-3.57, -6.15, 8.34], [-8.91, -4.76, 9.49], [-3.56, -2.0, 9.75], [-3.56, -5.99, 10.39], [-1.78, -2.88, 10.34], [-1.78, -0.59, 10.97], [-3.56, -4.12, 11.24], [-1.78, -2.7, 12.43], [-3.56, -6.24, 12.71], [-3.56, -3.96, 13.3], [-1.78, -0.83, 13.3], [-8.91, -4.82, 13.89], [-3.56, -2.1, 14.18], [-1.78, -0.67, 15.36], [-3.56, -4.22, 15.64], [-3.56, -1.94, 16.23], [-8.91, -5.07, 16.23], [-1.78, -2.79, 16.83], [-3.56, -0.07, 17.11], [-8.91, -4.91, 18.29], [-3.56, -2.19, 18.58], [-3.56, -6.17, 19.17], [-1.78, -3.04, 19.17], [-1.78, -0.76, 19.76], [-3.56, -4.31, 20.04], [-1.83, -2.88, 21.23], [-3.57, -0.18, 21.51], [-3.54, -4.14, 22.13], [-1.75, -1.0, 22.06], [-8.86, -4.97, 22.75], [-3.67, -2.28, 23.03], [-1.82, -0.89, 24.09], [-3.55, -4.48, 24.4], [-3.58, -2.07, 25.06], [-8.77, -5.17, 24.93], [-1.79, -3.05, 25.62], [-3.59, -0.16, 25.84], [-6.75, -2.13, 53.87], [-5.58, -4.22, 52.13], [-7.97, -4.21, 50.06], [-6.8, -2.13, 48.36], [-5.61, -4.22, 46.63], [-4.42, -2.13, 44.57], [-6.81, -2.13, 42.82], [-5.59, -4.21, 39.76], [-7.98, -4.22, 38.01], [-6.79, -2.13, 35.95], [-5.61, -4.22, 34.22], [-4.45, -2.13, 32.52], [-6.84, -2.12, 30.47], [-5.67, -4.25, 28.68], [-3.19, -0.04, 53.87], [-2.01, -2.13, 52.13], [-4.4, -2.13, 50.06], [-3.23, -0.04, 48.36], [-2.05, -2.13, 46.63], [-0.86, -0.04, 44.57], [-3.25, -0.04, 42.82], [-2.03, -2.13, 39.76], [-4.41, -2.13, 38.01], [-3.23, -0.04, 35.95], [-2.04, -2.13, 34.22], [-0.86, -0.05, 32.51], [-3.28, -0.02, 30.42], [-2.12, -2.1, 28.73], [-3.19, -4.22, 53.87], [-5.58, -0.04, 52.13], [-0.84, -0.04, 50.06], [-3.23, -4.22, 48.36], [-5.61, -0.04, 46.63], [-7.99, -4.22, 44.57], [-3.25, -4.22, 42.82], [-5.59, -0.04, 39.76], [-0.85, -0.04, 38.01], [-3.23, -4.21, 35.95], [-5.61, -0.04, 34.22], [-8.01, -4.2, 32.5], [-3.27, -4.21, 30.44], [-5.64, -0.0, 28.69]], "largest_force_eV_per_A": 0.021}, "notes_on_the_results": {"warnings": ["Spin–orbit coupling may close or invert GeSb₂Te₄'s gap, so its edges may be out by a few tenths of an eV.", "The comparison with measurements had no search of the whole zone, and took every spin–orbit shift from r²SCAN, so it doesn't test how the edges of GeSb₂Te₄ are found here."]}, "run_times": ["structure search with the learned potential PET-MAD and D3 (126 atoms): 229 s on 16 vCPUs (AMD EPYC).", "r²SCAN+rVV10 potentials and edges of a bulk crystal in our DFT code, 2 runs (6 to 7 atoms): 4 to 18 s each on 16 vCPUs (AMD EPYC, Intel Xeon).", "HSE06 band edges of a bulk crystal in our DFT code, 2 runs (6 to 7 atoms): 7 to 31 s each on 16 vCPUs (AMD EPYC).", "r²SCAN+rVV10 relaxation of a slab in our DFT code, 3 runs (42 to 126 atoms): 87 to 1,168 s each on 16 vCPUs (AMD EPYC).", "r²SCAN+rVV10 single point of a slab in our DFT code, 3 runs (42 to 126 atoms): 52 to 256 s each on 16 vCPUs (AMD EPYC, Intel Xeon).", "HSE06 band edges of HfO₂, at listed points and over the zone, in our DFT code (6 atoms): 7 s on 16 vCPUs (AMD EPYC).", "HSE06 band edges of GeSb₂Te₄, at listed points and over the zone, in our DFT code (7 atoms): 35 s on 16 vCPUs (Intel Xeon).", "HSE06 band edges of GeSb₂Te₄ over the zone, without and with spin–orbit coupling, each started from r²SCAN, in our DFT code (7 atoms): 131 s on 16 vCPUs (Intel Xeon)."]}